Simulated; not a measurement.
{"formula": "Rb2HgPo", "space_group": "Fm-3m", "property": "band gap", "method": {"name": "HSE06, without phonons or spin–orbit coupling, but for the values that name the coupling", "program": "dft", "known_error": "We have no test against measurement on compounds of Po or At, and in our tests on 56 of Tl, Pb or Bi, HSE06 without spin–orbit coupling missed the measured gap by 0.5 eV on average, and was usually too wide."}, "notes": ["The change that spin–orbit coupling makes to the gap is from HSE06 made self-consistent with it.", "In our tests on 16 gaps under 4 eV, HSE06 with the coupling was 0.2 eV narrower than measured on average, and it can be 1 eV narrower in an ionic crystal.", "The remaining notes are on the crystal's structure and ground state.", "Nearly all the compounds of Po from which the hull is built are copies of like elements' compounds, so a missing competing phase is likelier than usual."], "structure": {"cell": {"a": 8.633}, "sites": [["Rb", "8c", 0.25, 0.25, 0.25], ["Hg", "4a", 0, 0, 0], ["Po", "4b", 0.5, 0.5, 0.5]], "relaxed_in": "r²SCAN+rVV10", "starting_structure": "a guess, made by putting other elements into another crystal's structure, with its cell estimated from like compounds, by learned potentials and a fit to DFT's volumes"}, "values": {"band_gap_eV": 2.29, "gap_type": "direct", "valence_top_at": "L", "conduction_bottom_at": "L", "least_direct_gap_eV": 2.29, "band_gap_with_spin_orbit_eV": 1.67, "least_direct_gap_with_spin_orbit_eV": 1.67}, "ground_state": {"method": "r²SCAN+rVV10", "program": "dft", "energy_above_hull_meV_per_atom": 0, "band_gap_eV": 2.06, "band_gap_with_spin_orbit_eV": 1.44, "magnetic_order": "none"}, "run_times": {"this_property": ["HSE06 single point with band energies, 2 runs (4 atoms): 6 s (3×3×3 k-mesh, bands at 1 k-point) and 10 s (4×4×4 k-mesh, bands at 2 k-points) on 16 vCPUs (Intel Xeon).", "HSE06+SOC single point with band energies (4 atoms, 3×3×3 k-mesh, bands at 1 k-point): 45 s on 16 vCPUs (Intel Xeon).", "Together these used 16 vCPU-minutes."]}}